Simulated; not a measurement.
{"material": "Fm-3m Pd(100) on Pmc2₁ AlInN₂(010) [wurtzite (10-10)]", "family": "metals on semiconductors and insulators", "design": {"substrate": "AlInN2", "film": "Pd", "fit": 1}, "method": "One abrupt interface between two stoichiometric slabs in vacuum, at 0 K, with the film strained to the substrate. Indices are on the axes of each space group's standard setting. Each crystal was relaxed beforehand in r²SCAN+rVV10 in VASP. The learned potential PET-MAD ranked its faces and endings, and with D3 chose the arrangement, and but for magnetic metals and some other magnets set the film's thinning and inner displacements and each slab's far face, which DFT holds as they are. r²SCAN+rVV10 in our DFT code (PAW, 480 eV, dipole correction) relaxed up to 6 Å on each side of the interface, and the same atoms of each slab alone, for up to three pairs of endings. The values are those of the pair with the highest work of separation less the cost of its two cuts, which is the potential's less what the bare slabs gain in DFT. Band edges are those of the unstrained bulk crystals in HSE06, plus any spin–orbit shift from r²SCAN in VASP, lined up by the atoms' potentials in each slab's middle, and followed to the interface along any field there.", "check_against_measurements": {"summary": "The barriers were compared with published measurements on 249 pairs, whatever face was measured and with a pair's two barriers related by its measured gap, and were 0.45 eV off for electrons and 0.53 for holes (root mean square), with the largest misses on wide gaps. Their differences between two substrates under one metal beat predicting none, though for electrons only narrowly without the gaps of over 5 eV, but those between two metals on one substrate didn't: they were 0.44 eV off against 0.38, though 70% of those measured at 0.2 eV or more had the right sign. The works were compared with those of 62 pairs, mostly from liquid drops on ceramics or glass and then raised by 28% (the median by which the solid metals' calculated surface energies exceed their liquids' measured surface tensions), and were 0.76 J/m² too high on average, most of all on nitrides, SiC and diamond, and their differences were worse than predicting none (1.04 against 0.54 J/m²). The dipole is unchecked. Where two metals' barriers were calculated to differ by 0.65 eV or more, the measured difference was typically a third of that, so a ranking of metals is the calculation's, and may not hold in real contacts. The 25 electron barriers that were calculated at 0.6 eV or less, with 1.5 eV or more for holes, were 0.5 eV too low on average. About a fifth of the library was added after this comparison: most of its magnets, ordered alloys and semimetals, every crystal of over 24 atoms, and those with Pr, Nd or a noble gas. Eleven electron barriers with those metals, seven of them Cr's, were then 0.77 eV off, or 0.43 without Cr on BN, which was 2.2 eV too low. Three more were stopped unfinished.", "properties": {"electron barrier": {"bar": "missed, with an error in a change of substrate of 0.63 eV, against a bar of 0.40 and 1.31 for predicting no change", "least_change_taken_as_resolved": "0.65 eV"}, "hole barrier": {"bar": "missed, with an error in a change of substrate of 0.80 eV, against a bar of 0.40 and 1.71 for predicting no change", "least_change_taken_as_resolved": "0.8 eV"}}, "failed": {"a barrier's change between two metals on one substrate": "an error of 0.44 eV, against a bar of 0.40 and 0.38 for predicting no change", "work of separation": "an error in a change of 1.04 J/m², against a bar of 0.45 and 0.54 for predicting no change"}}, "known_limit": "Against measurements of liquid metals on crystals with a gap, this method's works of separation did worse than predicting no change. They are those of ideal, clean faces, and can be many times the measured ones, above all on diamond, SiC and nitrides.", "warnings": ["Under this face, AlInN₂'s ordered cell has planes with unlike shares of In and Al, where a random alloy's are alike. So its bare levels and the values belong to this ordering and ending, and needn't be the alloy's.", "AlInN₂ is a small ordered cell, which stands for a crystal whose mixed atoms are usually disordered. Its gap and band edges may differ from a random one's by a few tenths of an eV.", "Nothing tests how far the two crystals would react in time, or whether this interface could be grown. Other faces, endings or oxygen contents can give very different values."], "substrate": {"formula": "AlInN2", "space_group": "Pmc2_1", "lattice_lengths_A": [3.288, 5.762, 5.368], "face": "(010)", "cells_in_the_ending": 1, "outer_planes_before_relaxing": "InN, AlN at 1.0 Å, AlN at 2.7 Å", "on_the_relaxed_bare_face": "each element's outermost atom lies at a depth of 0.0 Å for N, 0.1 Å for In and 0.8 Å for Al", "hse06_gap_eV": 2.51, "r2scan_rvv10_gap_without_spin_orbit_coupling_eV": 1.75, "spin_orbit_coupling_included": true, "bare_ionisation_energy_eV": 6.04, "bare_electron_affinity_eV": 3.53}, "film": {"formula": "Pd", "space_group": "Fm-3m", "lattice_lengths_A": [3.897, 3.897, 3.897], "face": "(100)", "cells_in_the_ending": 1, "outer_planes_before_relaxing": "Pd, Pd at 1.9 Å", "note": "The lattice lengths are the unstrained crystal's, and the bare levels the strained film's.", "bare_work_function_eV": 5.19}, "fit": "7 cells of Pd(100) on 3 of AlInN₂(010), with [01-3] along [10-1], in 53.0 Å² and 138 atoms; the film is strained by +2.3% and −2.6% in the plane and +0.5% along its normal", "values": {"electron_barrier_eV": 1.18, "hole_barrier_eV": 1.33, "work_of_separation_J_per_m2": 2.99, "shortest_distance_across_A": 2.06, "interface_dipole_eV": 0.48}, "standard_errors": {}, "definitions": {"electron_barrier_eV": "The substrate's conduction edge less the Fermi level.", "hole_barrier_eV": "The Fermi level less the substrate's valence edge.", "work_of_separation_J_per_m2": "The energy to part the interface into two relaxed slabs, with the film still strained.", "shortest_distance_across_A": "The shortest distance between an atom of the substrate and one of the film.", "interface_dipole_eV": "How far joining raises the film's levels against the substrate's, from where a common vacuum level puts them."}, "search": ["the learned potential PET-MAD, with D3's dispersion, relaxed 32 placings, and has a work of separation of 2.93 J/m² for this one", "AlInN₂ ends, before relaxing and in one cell of its face, in InN, AlN at 1.0 Å, AlN at 2.7 Å", "AlInN₂'s indices are on its ordered cell's axes, and its (010) is the (10-10) face of its parent wurtzite"], "other_endings": [], "bonding": "shortest distance across 2.06 Å (Pd–N, the film's atom first); contacts within 1.17 times their covalent radii and 0.7 Å of both atoms' shortest: Pd–N 7.6 per nm² at 2.06–2.32 Å, Pd–In 15.1 per nm² at 2.60–3.21 Å", "structure": {"cell_A": [[3.288, 5.368, 0.0], [-6.576, 5.368, 0.0], [0.0, 0.0, 46.08]], "symbols": "In N Al N N Al N In In N Al N N Al N In In N Al N N Al N In In N Al N N Al N In In N Al N N Al N In In N Al N N Al N In In N Al N N Al N In In N Al N N Al N In In N Al N N Al N In In N Al N N Al N In In N Al N N Al N In In N Al N N Al N In Pd Pd Pd Pd Pd Pd Pd Pd Pd Pd Pd Pd Pd Pd Pd Pd Pd Pd Pd Pd Pd Pd Pd Pd Pd Pd Pd Pd Pd Pd Pd Pd Pd Pd Pd Pd Pd Pd Pd Pd Pd Pd", "substrate_atoms": 96, "positions_from_the_learned_potential_A": [[-3.29, 10.54, 6.87], [-3.29, 8.5, 6.71], [-1.64, 8.03, 7.5], [-1.65, 6.15, 7.74], [-1.65, 8.84, 9.26], [-4.93, 5.35, 9.48], [-3.29, 5.88, 10.29], [-3.29, 8.06, 10.36], [-3.29, 10.73, 12.39], [-3.29, 8.55, 12.47], [-1.64, 8.04, 13.33], [-1.64, 6.16, 13.48], [-1.64, 8.85, 15.03], [-4.93, 5.36, 15.18], [-3.29, 5.87, 16.04], [-3.29, 8.05, 16.12], [-3.29, 10.73, 18.15], [-3.29, 8.55, 18.23], [-1.64, 8.04, 19.09], [-1.64, 6.16, 19.24], [-1.64, 8.85, 20.79], [-4.93, 5.36, 20.94], [-3.29, 5.87, 21.8], [-3.29, 8.05, 21.88], [3.28, 5.37, 23.91], [-3.28, 8.56, 23.96], [-1.63, 8.05, 24.81], [-1.63, 6.18, 25.01], [-1.64, 8.89, 26.48], [-4.95, 5.38, 26.72], [-3.29, 5.87, 27.5], [-3.27, 8.06, 27.57], [-0.0, 5.17, 6.87], [-0.0, 3.13, 6.71], [-4.93, 8.03, 7.5], [-4.93, 6.15, 7.74], [1.64, 3.48, 9.26], [1.64, 5.35, 9.48], [-0.0, 0.51, 10.29], [-0.0, 2.69, 10.36], [-0.0, 5.36, 12.39], [-0.0, 3.18, 12.47], [-4.93, 8.04, 13.33], [-4.93, 6.16, 13.48], [1.64, 3.48, 15.03], [1.64, 5.36, 15.18], [-0.0, 0.5, 16.04], [-0.0, 2.68, 16.12], [-0.0, 5.36, 18.15], [-0.0, 3.18, 18.23], [-4.93, 8.04, 19.09], [-4.93, 6.16, 19.24], [1.64, 3.48, 20.79], [1.64, 5.36, 20.94], [-0.0, 0.5, 21.8], [-0.0, 2.68, 21.88], [0.0, 5.36, 23.91], [0.0, 3.19, 23.96], [1.65, 2.69, 24.82], [-4.94, 6.18, 25.0], [1.66, 3.53, 26.49], [1.64, 5.4, 26.75], [-0.01, 0.59, 27.52], [0.04, 2.77, 27.64], [-3.29, 5.17, 6.87], [-3.29, 3.13, 6.71], [-1.64, 2.66, 7.5], [1.64, 6.15, 7.74], [-1.65, 3.48, 9.26], [-1.64, 5.35, 9.48], [-0.0, 5.88, 10.29], [-3.29, 2.69, 10.36], [-3.29, 5.36, 12.39], [-3.29, 3.18, 12.47], [-1.64, 2.67, 13.33], [1.64, 6.16, 13.48], [-1.64, 3.48, 15.03], [-1.64, 5.36, 15.18], [-0.0, 5.87, 16.04], [-0.0, 8.05, 16.12], [-3.29, 5.36, 18.15], [-3.29, 3.18, 18.23], [-1.64, 2.67, 19.09], [1.64, 6.16, 19.24], [-1.64, 3.48, 20.79], [-1.64, 5.36, 20.94], [-0.0, 5.87, 21.8], [-0.0, 8.05, 21.88], [-3.28, 5.38, 23.92], [-3.28, 3.2, 23.96], [-1.64, 2.68, 24.82], [1.63, 6.18, 25.02], [-1.61, 3.52, 26.49], [-1.61, 5.38, 26.73], [-0.01, 5.88, 27.69], [-3.27, 2.89, 27.63], [1.06, 6.5, 39.37], [0.6, 4.58, 37.44], [1.07, 6.5, 35.49], [0.6, 4.6, 33.56], [1.08, 6.5, 31.59], [0.62, 4.66, 29.48], [-3.63, 3.43, 39.37], [-0.81, 6.88, 37.44], [-3.63, 3.44, 35.49], [-0.81, 6.89, 33.55], [-3.61, 3.44, 31.61], [-0.9, 6.83, 29.61], [-1.28, 4.97, 39.37], [-1.75, 3.05, 37.44], [-1.28, 4.97, 35.49], [-1.75, 3.05, 33.56], [-1.28, 4.98, 31.61], [-1.69, 3.07, 29.74], [-5.04, 5.73, 39.37], [-2.22, 9.18, 37.44], [-5.04, 5.74, 35.49], [-2.22, 9.19, 33.55], [-5.04, 5.73, 31.63], [-2.19, 9.19, 29.72], [-2.69, 7.27, 39.37], [-3.16, 5.35, 37.44], [-2.69, 7.27, 35.49], [-3.15, 5.36, 33.56], [-2.67, 7.26, 31.6], [-3.22, 5.33, 29.5], [0.13, 2.66, 39.37], [-0.34, 0.75, 37.44], [0.13, 2.67, 35.49], [-0.34, 0.75, 33.56], [0.12, 2.69, 31.64], [-0.32, 0.68, 29.56], [2.47, 4.2, 39.37], [-4.57, 7.65, 37.44], [2.48, 4.2, 35.49], [-4.56, 7.66, 33.56], [2.45, 4.22, 31.6], [-4.63, 7.66, 29.77]], "relaxed_positions_A": [[-3.29, 10.54, 6.87], [-3.29, 8.5, 6.71], [-1.64, 8.03, 7.5], [-1.65, 6.15, 7.74], [-1.65, 8.84, 9.26], [-4.93, 5.35, 9.48], [-3.29, 5.88, 10.29], [-3.29, 8.06, 10.36], [-3.29, 10.73, 12.39], [-3.29, 8.55, 12.47], [-1.64, 8.04, 13.33], [-1.64, 6.16, 13.48], [-1.64, 8.85, 15.03], [-4.93, 5.36, 15.18], [-3.29, 5.87, 16.04], [-3.29, 8.05, 16.12], [-3.29, 10.73, 18.15], [-3.29, 8.55, 18.23], [-1.64, 8.04, 19.09], [-1.64, 6.16, 19.24], [-1.64, 8.85, 20.79], [-4.93, 5.36, 20.94], [-3.29, 5.87, 21.8], [-3.29, 8.05, 21.88], [3.28, 5.37, 23.92], [-3.28, 8.56, 23.97], [-1.63, 8.05, 24.82], [-1.63, 6.18, 25.02], [-1.64, 8.89, 26.48], [-4.95, 5.39, 26.72], [-3.29, 5.88, 27.5], [-3.27, 8.08, 27.59], [-0.0, 5.17, 6.87], [-0.0, 3.13, 6.71], [-4.93, 8.03, 7.5], [-4.93, 6.15, 7.74], [1.64, 3.48, 9.26], [1.64, 5.35, 9.48], [-0.0, 0.51, 10.29], [-0.0, 2.69, 10.36], [0.0, 5.36, 12.39], [0.0, 3.18, 12.47], [-4.93, 8.04, 13.33], [-4.93, 6.16, 13.48], [1.64, 3.48, 15.03], [1.64, 5.36, 15.18], [0.0, 0.5, 16.04], [0.0, 2.68, 16.12], [0.0, 5.36, 18.15], [0.0, 3.18, 18.23], [-4.93, 8.04, 19.09], [-4.93, 6.16, 19.24], [1.64, 3.48, 20.79], [1.64, 5.36, 20.94], [0.0, 0.5, 21.8], [0.0, 2.68, 21.88], [0.0, 5.36, 23.91], [0.0, 3.19, 23.97], [1.64, 2.69, 24.82], [-4.93, 6.18, 25.0], [1.66, 3.54, 26.49], [1.63, 5.4, 26.75], [-0.01, 0.58, 27.51], [0.03, 2.77, 27.65], [-3.29, 5.17, 6.87], [-3.29, 3.13, 6.71], [-1.64, 2.66, 7.5], [1.64, 6.15, 7.74], [-1.65, 3.48, 9.26], [-1.64, 5.35, 9.48], [-0.0, 5.88, 10.29], [-3.29, 2.69, 10.36], [-3.29, 5.36, 12.39], [-3.29, 3.18, 12.47], [-1.64, 2.67, 13.33], [1.64, 6.16, 13.48], [-1.64, 3.48, 15.03], [-1.64, 5.36, 15.18], [0.0, 5.87, 16.04], [0.0, 8.05, 16.12], [-3.29, 5.36, 18.15], [-3.29, 3.18, 18.23], [-1.64, 2.67, 19.09], [1.64, 6.16, 19.24], [-1.64, 3.48, 20.79], [-1.64, 5.36, 20.94], [0.0, 5.87, 21.8], [0.0, 8.05, 21.88], [-3.28, 5.38, 23.92], [-3.28, 3.2, 23.97], [-1.64, 2.68, 24.83], [1.63, 6.18, 25.02], [-1.61, 3.53, 26.49], [-1.61, 5.38, 26.74], [-0.01, 5.88, 27.7], [-3.27, 2.88, 27.64], [1.06, 6.5, 39.41], [0.6, 4.58, 37.48], [1.07, 6.51, 35.54], [0.6, 4.6, 33.6], [1.08, 6.49, 31.6], [0.63, 4.64, 29.51], [-3.63, 3.43, 39.41], [-0.81, 6.88, 37.48], [-3.63, 3.44, 35.54], [-0.8, 6.89, 33.59], [-3.61, 3.44, 31.64], [-0.9, 6.83, 29.62], [-1.29, 4.97, 39.41], [-1.75, 3.05, 37.48], [-1.28, 4.97, 35.54], [-1.75, 3.06, 33.59], [-1.28, 4.99, 31.62], [-1.7, 3.06, 29.78], [-5.04, 5.73, 39.41], [-2.22, 9.19, 37.48], [-5.04, 5.74, 35.54], [-2.22, 9.19, 33.59], [-5.04, 5.73, 31.67], [-2.2, 9.2, 29.75], [-2.69, 7.27, 39.41], [-3.16, 5.35, 37.48], [-2.69, 7.27, 35.54], [-3.15, 5.36, 33.6], [-2.67, 7.26, 31.63], [-3.22, 5.32, 29.49], [0.12, 2.67, 39.41], [-0.34, 0.75, 37.48], [0.13, 2.67, 35.54], [-0.35, 0.75, 33.6], [0.12, 2.68, 31.68], [-0.31, 0.69, 29.55], [2.47, 4.2, 39.41], [-4.57, 7.65, 37.48], [2.48, 4.21, 35.54], [-4.56, 7.66, 33.59], [2.45, 4.22, 31.63], [-4.63, 7.63, 29.81]], "largest_force_eV_per_A": 0.027}, "run_times": ["structure search with the learned potential PET-MAD and D3 (138 atoms): 366 s on 16 vCPUs (AMD EPYC).", "r²SCAN+rVV10 potentials and edges of a bulk crystal in our DFT code (8 atoms): 5 s on 16 vCPUs (AMD EPYC).", "HSE06 band edges of a bulk crystal in our DFT code (8 atoms): 9 s on 16 vCPUs (AMD EPYC).", "r²SCAN+rVV10 relaxation of a slab in our DFT code, 3 runs (42 to 138 atoms): 36 to 299 s each on 16 vCPUs (AMD EPYC).", "r²SCAN+rVV10 single point of a slab in our DFT code, 3 runs (42 to 138 atoms): 77 to 545 s each on 16 vCPUs (AMD EPYC)."]}